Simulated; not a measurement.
{"material": "amorphous Si₅₇Al₄₃ oxynitride with 33% N", "family": "silicate, aluminate and oxynitride glasses", "design": {"Al": 43, "Mg": 0, "Sr": 0, "La": 0, "Y": 0, "Sc": 0, "Ta": 0, "Ti": 0, "nitrogen": 33}, "nominal_atomic_percent": {"Si": 22.51, "Al": 16.98, "O": 40.54, "N": 19.97}, "method": "One small cell of this glass, which a learned potential quenched from the melt. r²SCAN in the DFT code relaxed the atoms without spin, in a cell whose volume the potential had set, and HSE06 was run on the result. A gap lies between a cell's highest filled and lowest empty levels at Γ, so tail and defect states count. The formation energy is from the elements' crystals and O₂ and N₂ molecules, with no correction. The quench is many orders of magnitude faster than any real melt's, and the glass has no hydrogen or pores, so a deposited film may be denser or lighter. This composition may crystallise, unmix or lose nitrogen when it is really melted.", "check_against_measurements": "None of these values has been checked against measurements.", "atoms_in_the_cell": {"Al": 14, "N": 16, "O": 33, "Si": 18}, "shows_crystalline_order": false, "formation_energy_ev_per_atom": -2.294, "r2scan_gap_ev": 3.055, "hse06_gap_ev": 4.018, "relaxation": {"converged": true, "steps": 4, "energy_change_ev": -0.065, "largest_force_left_ev_per_angstrom": 0.056}, "structure_from_the_learned_potential": {"cubic_cell_side_angstrom": 9.931, "positions_angstrom": {"Al": [[9.546, 8.179, 2.83], [9.815, 5.107, 5.135], [6.557, 5.073, 8.673], [4.033, 2.36, 6.132], [6.944, 8.485, 3.297], [2.345, 1.373, 8.502], [1.009, 0.097, 0.821], [9.665, 8.134, 8.213], [8.303, 1.045, 2.305], [7.574, 7.504, 0.338], [1.121, 0.313, 3.785], [7.953, 4.044, 2.486], [1.426, 2.382, 5.48], [1.745, 3.426, 0.283]], "N": [[8.981, 4.681, 1.067], [8.055, 1.514, 0.505], [2.351, 1.589, 3.975], [0.136, 3.597, 6.122], [1.101, 4.937, 9.244], [9.904, 0.1, 2.323], [8.861, 6.817, 9.158], [6.787, 0.034, 2.257], [0.792, 6.745, 2.437], [5.137, 2.067, 4.677], [5.658, 3.858, 9.786], [0.953, 1.766, 9.749], [3.485, 6.976, 9.064], [3.42, 7.769, 3.641], [6.082, 7.619, 4.803], [1.544, 5.93, 4.965]], "O": [[4.117, 5.451, 1.28], [6.316, 5.956, 7.149], [2.344, 9.124, 1.417], [5.001, 2.423, 7.56], [0.098, 0.827, 5.192], [8.303, 4.337, 8.274], [8.408, 6.104, 5.511], [1.565, 4.062, 1.892], [8.865, 1.784, 7.805], [6.157, 6.447, 9.84], [7.395, 0.683, 5.417], [7.964, 7.521, 2.095], [7.01, 9.004, 9.61], [1.464, 7.469, 7.859], [8.942, 8.827, 6.807], [7.37, 3.175, 5.998], [6.328, 4.569, 2.469], [3.252, 2.636, 9.437], [5.357, 1.105, 9.885], [9.851, 9.557, 9.308], [2.873, 9.661, 8.554], [3.773, 8.152, 6.453], [2.824, 5.166, 7.305], [4.752, 8.05, 1.354], [1.04, 8.524, 4.194], [2.442, 1.691, 6.809], [7.765, 2.432, 3.416], [4.268, 0.308, 2.741], [9.342, 4.636, 3.487], [4.263, 2.921, 2.189], [4.22, 5.847, 5.25], [8.476, 8.725, 4.228], [2.941, 3.596, 5.395]], "Si": [[4.587, 6.74, 0.409], [3.658, 8.838, 2.29], [8.76, 9.735, 5.513], [3.063, 8.224, 7.927], [4.378, 7.454, 5.041], [3.965, 1.786, 3.384], [1.801, 7.128, 3.786], [6.827, 2.102, 4.845], [9.26, 1.272, 9.295], [4.916, 2.491, 9.16], [9.341, 5.232, 9.435], [5.11, 4.149, 1.499], [2.163, 5.986, 8.499], [8.695, 3.202, 6.989], [2.838, 5.157, 5.7], [0.36, 5.112, 2.155], [6.691, 0.38, 0.581], [6.943, 6.57, 5.833]]}}, "structure_relaxed_by_dft": {"cubic_cell_side_angstrom": 9.931, "positions_angstrom": {"Al": [[9.551, 8.187, 2.827], [9.828, 5.11, 5.126], [6.555, 5.064, 8.683], [4.037, 2.353, 6.137], [6.947, 8.492, 3.289], [2.325, 1.373, 8.5], [1.006, 0.085, 0.829], [9.65, 8.14, 8.208], [8.289, 1.031, 2.292], [7.578, 7.507, 0.335], [1.117, 0.329, 3.777], [7.965, 4.029, 2.482], [1.427, 2.386, 5.48], [1.741, 3.415, 0.302]], "N": [[8.982, 4.68, 1.061], [8.042, 1.501, 0.498], [2.347, 1.617, 3.974], [0.139, 3.607, 6.129], [1.101, 4.931, 9.249], [9.898, 0.112, 2.324], [8.856, 6.806, 9.138], [6.774, 0.035, 2.258], [0.783, 6.739, 2.445], [5.129, 2.055, 4.673], [5.671, 3.846, 9.798], [0.938, 1.759, 9.757], [3.47, 6.981, 9.092], [3.421, 7.79, 3.649], [6.088, 7.611, 4.814], [1.558, 5.939, 4.968]], "O": [[4.128, 5.459, 1.304], [6.318, 5.943, 7.149], [2.341, 9.096, 1.402], [5.006, 2.441, 7.562], [0.091, 0.843, 5.183], [8.3, 4.319, 8.283], [8.413, 6.109, 5.511], [1.567, 4.059, 1.901], [8.878, 1.774, 7.791], [6.153, 6.444, 9.839], [7.384, 0.682, 5.441], [7.965, 7.534, 2.088], [7.018, 9.006, 9.61], [1.46, 7.465, 7.861], [8.958, 8.838, 6.794], [7.367, 3.172, 6.002], [6.348, 4.584, 2.478], [3.245, 2.636, 9.436], [5.343, 1.093, 9.869], [9.84, 9.549, 9.31], [2.867, 9.659, 8.549], [3.773, 8.135, 6.461], [2.845, 5.201, 7.312], [4.762, 8.051, 1.353], [1.028, 8.53, 4.179], [2.443, 1.683, 6.806], [7.765, 2.419, 3.422], [4.236, 0.332, 2.712], [9.368, 4.608, 3.477], [4.285, 2.926, 2.185], [4.238, 5.837, 5.232], [8.474, 8.744, 4.222], [2.956, 3.597, 5.408]], "Si": [[4.59, 6.738, 0.417], [3.664, 8.846, 2.278], [8.762, 9.755, 5.508], [3.058, 8.22, 7.932], [4.38, 7.443, 5.039], [3.96, 1.798, 3.382], [1.793, 7.139, 3.781], [6.822, 2.095, 4.849], [9.245, 1.269, 9.294], [4.913, 2.488, 9.165], [9.346, 5.221, 9.431], [5.132, 4.159, 1.515], [2.152, 5.992, 8.508], [8.697, 3.198, 6.987], [2.851, 5.16, 5.701], [0.361, 5.111, 2.14], [6.675, 0.373, 0.581], [6.948, 6.565, 5.836]]}}, "run_times": ["a learned potential's quench at 7 K/ps in LAMMPS, 4 melts to a run, 4 runs (400 atoms): 4,611 to 5,415 s each on 4 vCPUs (AMD EPYC).", "a learned potential's quench of 6 small cells in LAMMPS (81 atoms): 359 s on 4 vCPUs (AMD EPYC).", "r²SCAN relaxation, 6 runs (81 atoms): 28 to 59 s each on 16 vCPUs (AMD EPYC, Intel Xeon).", "r²SCAN single point, 6 runs (81 atoms): 6 to 12 s each on 16 vCPUs (AMD EPYC, Intel Xeon).", "HSE06 single point, 6 runs (81 atoms): 13 to 23 s each on 16 vCPUs (AMD EPYC, Intel Xeon)."]}